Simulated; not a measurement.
{"property": "migration barrier, by several methods", "host": "ZnO", "host_structure": "wurtzite", "defect": "vacancy of Zn", "charge": -2, "unpaired_electrons": 0, "definition": "One hop of an atom of Zn into the fully charged vacancy, over the second shortest distance between two sites of that element (in r²SCAN's perfect crystal, 3.24 Å), counted from the lower of its two ends. It had one elastic band, and no other path or form was sought, so it needn't be the barrier to long-range diffusion. That charge needn't be the stable one. This hop runs at 90° to the c axis, which lies along z.", "in_every_method": "The structures are r²SCAN's, in fixed supercells on the host's r²SCAN lattice, and the other methods' values are at those. A method shares the doubts of those that it builds on. There is no zero-point, thermal or spin–orbit term, and the two functionals have no added dispersion term. The supercells have no spin polarisation. A charged cell has a uniform background, and no correction, which would nearly cancel in a barrier.", "check_against_measurements": "The measured barriers were in cubic halides, LiH, MgO and SrTiO₃, and all but one were under 1 eV, so they say little of other oxides, nitrides or higher charges, whose errors may be several times as large.", "methods": [{"method": "r²SCAN", "program": "dft", "how": "Plane-wave PAW DFT at 520 eV, in 300 sites. The structures were relaxed with one mean-value k-point, and the value is from single points with 2×2×2 k-points.", "known_error": "It missed 18 measured barriers of vacancies in simple salts and oxides by 0.10 eV on average (at worst 0.34 too low).", "barrier_eV": 1.01, "energies_of_the_band's_images_as_relaxed_eV": [0.0, 0.26, 0.83, 1.01, 0.84, 0.26, 0.0]}, {"method": "HSE06", "program": "dft", "how": "r²SCAN's value, plus the change from r²SCAN to HSE06 in self-consistent single points, in 96 sites at 520 eV with 2×2×2 k-points.", "known_error": "It missed 18 measured barriers of vacancies in simple salts and oxides by 0.12 eV on average (at worst 0.38 too low).", "barrier_eV": 1.08}, {"method": "RPA+ on r²SCAN's orbitals", "program": "dft", "how": "r²SCAN's value, plus the change from r²SCAN to exact exchange with random-phase correlation and a local short-range correction, evaluated once on r²SCAN's orbitals. That is for the whole cell of 96 sites at 500 eV, without the cores' correlation, at the one k-point (½, ½, 0).", "known_error": "It missed 18 measured barriers of vacancies in simple salts and oxides by 0.09 eV on average (at worst 0.33 too low). Another k-point moved its change by up to 0.24 eV in a test with a small gap, and by 0.03 or less in four others.", "barrier_eV": 1.05, "each_run_with_its_scf": ["28.2 minutes on 32 vCPUs, with 26 GiB", "30.7 minutes on 32 vCPUs, with 26 GiB"]}, {"method": "RPA+ on HSE06's orbitals", "program": "dft", "how": "HSE06's value, plus the change from HSE06 to exact exchange with random-phase correlation and a local short-range correction, evaluated once on HSE06's orbitals. That is for the whole cell of 96 sites at 500 eV, without the cores' correlation, at the one k-point (½, ½, 0).", "known_error": "It missed 18 measured barriers of vacancies in simple salts and oxides by 0.09 eV on average (at worst 0.34 too low). Other k-points moved its change by up to 0.05 eV in five hops in Si and Ge.", "barrier_eV": 1.07, "each_run_with_its_scf": ["31.4 minutes on 32 vCPUs, with 34 GiB", "36.1 minutes on 32 vCPUs, with 34 GiB"]}, {"method": "CCSD(T) embedded in RPA+", "program": "dft", "how": "The value in RPA+ on HSE06's orbitals, plus the change when coupled cluster with singles, doubles and perturbative triples replaces it for 58 electrons on and around 1 Zn and 6 O, in the same cell and at the same k-point. It keeps about 8 to 11 virtual natural orbitals for each occupied one, with an MP2 correction for more. The rest of the crystal stays in RPA+.", "known_error": "It missed 18 measured barriers of vacancies in simple salts and oxides by 0.09 eV on average (at worst 0.34 too low). A larger region or more virtual orbitals moved it by up to 0.03 eV in five simple closed-shell hops.", "barrier_eV": 1.11, "each_run_with_its_scf_and_rpa": ["77.2 minutes on 32 vCPUs, with 39 GiB", "77.4 minutes on 32 vCPUs, with 43 GiB"]}], "warnings_in_those_runs": {"correlation_precision": "With these settings, the correlated method runs partly below double precision."}, "structures": {"about": "r²SCAN's places in the smaller cell, in Å, of the atoms near the change, at the minimum and then at the saddle, where like atoms are paired by nearness. A star marks CCSD(T)'s region.", "unit_cell_ang": [[3.235, 0.0, 0.0], [-1.618, 2.802, 0.0], [0.0, 0.0, 5.211]], "supercell_ang": [[0.0, 0.0, 10.422], [0.0, 11.207, 0.0], [-9.705, -5.603, 0.0]], "atoms": ["Zn* 0.00 0.00 0.00 → 1.57 0.43 0.31", "O* 1.41 -1.03 -0.70 → 1.57 -1.09 -0.74", "O* -0.07 1.88 -0.60 → 0.11 1.87 -0.54", "O* -0.07 0.00 1.99 → 0.11 0.05 1.97", "O* -1.68 -0.93 -0.60 → -1.81 -1.02 -0.66", "O* 3.19 2.05 -0.70 → 3.03 1.87 -0.54", "O* 3.19 -0.01 2.27 → 3.03 0.05 1.97", "Zn 1.59 2.76 0.00 → 1.57 3.04 0.03", "Zn 1.58 -0.94 2.56 → 1.57 -1.02 2.70", "O 1.56 2.81 1.99 → 1.57 2.87 2.02", "Zn 3.19 1.85 2.56 → 3.18 1.87 2.61", "Zn -0.04 1.86 2.61 → -0.03 1.87 2.61", "Zn 1.62 -0.91 -2.57 → 1.57 -0.95 -2.61", "Zn -0.05 1.86 -2.58 → -0.02 1.81 -2.48", "Zn -1.64 -0.93 -2.56 → -1.63 -0.92 -2.54", "Zn 1.60 -2.77 0.00 → 1.57 -2.80 0.01", "Zn -1.64 -2.79 0.01 → -1.67 -2.78 -0.01", "O -0.05 0.01 -3.24 → -0.05 0.00 -3.26", "Zn -1.66 -0.94 2.63 → -1.54 -0.86 2.45", "Zn -3.28 0.00 0.04 → -3.29 -0.05 0.00", "Zn -1.69 2.81 0.01 → -1.59 2.66 0.00"]}, "run_times": ["r²SCAN relaxation of the crystal, in the DFT code (4 atoms): 12 s on 16 vCPUs (AMD EPYC).", "r²SCAN relaxation, in the DFT code, 4 runs (95 to 299 atoms): 19 to 197 s each on 16 vCPUs (AMD EPYC).", "r²SCAN elastic band, in the DFT code, 2 runs (95 to 299 atoms): 83 to 524 s each on 32 vCPUs (AMD EPYC).", "r²SCAN single point, in the DFT code, 4 runs (95 to 299 atoms): 23 to 282 s each on 16 vCPUs (AMD EPYC).", "HSE06 single point, in the DFT code, 2 runs (95 atoms): 128 s each on 16 vCPUs (AMD EPYC).", "RPA+ single point on r²SCAN's orbitals, in the DFT code, 2 runs (95 atoms): 1,694 to 1,845 s each on 32 vCPUs (AMD EPYC).", "RPA+ single point on HSE06's orbitals, in the DFT code, 2 runs (95 atoms): 1,883 to 2,169 s each on 32 vCPUs (AMD EPYC).", "CCSD(T) within RPA+ single point on HSE06's orbitals, in the DFT code, 2 runs (95 atoms): 4,637 to 4,647 s each on 32 vCPUs (AMD EPYC)."]}